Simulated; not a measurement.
{"formula": "Ra2SrS3", "space_group": "P-3m1", "property": "band gap", "method": {"name": "HSE06, without phonons or spin–orbit coupling, but for the values that name the coupling", "program": "dft", "known_error": "In our tests on 150 semiconductors to which it gave 1 to 4 eV, HSE06 missed the measured gap by 0.3 eV on average, and was up to about 1 eV too narrow in ionic ones."}, "notes": ["The change that spin–orbit coupling makes to the gap is from HSE06 made self-consistent with it.", "In our tests on 16 gaps under 4 eV, HSE06 with the coupling was 0.2 eV narrower than measured on average, and it can be 1 eV narrower in an ionic crystal.", "The remaining notes are on the crystal's structure and ground state.", "Nearly all the compounds of Ra from which the hull is built are copies of like elements' compounds, so a missing competing phase is likelier than usual."], "structure": {"cell": {"a": 4.511, "c": 11.139}, "sites": [["Ra", "2d", "1/3", "2/3", 0.3241], ["Sr", "1a", 0, 0, 0], ["S", "1b", 0, 0, 0.5], ["S", "2d", "1/3", "2/3", 0.8519]], "relaxed_in": "r²SCAN+rVV10", "starting_structure": "a guess, made by putting other elements into another crystal's structure, with its cell estimated from like compounds, by learned potentials and a fit to DFT's volumes"}, "values": {"band_gap_eV": 3.26, "gap_type": "indirect", "valence_top_at": "Γ", "conduction_bottom_at": "M", "least_direct_gap_eV": 3.42, "least_direct_gap_at": "M", "band_gap_with_spin_orbit_eV": 3.19, "least_direct_gap_with_spin_orbit_eV": 3.27}, "ground_state": {"method": "r²SCAN+rVV10", "program": "dft", "energy_above_hull_meV_per_atom": 26, "band_gap_eV": 2.65, "band_gap_with_spin_orbit_eV": 2.6, "magnetic_order": "none"}, "run_times": {"this_property": ["HSE06 single point with band energies (6 atoms, 50 k-points, bands at 5 k-points): 28 s on 16 vCPUs (Intel Xeon).", "HSE06 single point (6 atoms, 36 k-points): 12 s on 16 vCPUs (Intel Xeon).", "HSE06+SOC single point (6 atoms, 36 k-points): 26 min on 16 vCPUs (Intel Xeon).", "Together these used 7.2 vCPU-hours."]}}